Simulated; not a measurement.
{"material": "Amm2 BaTiO₃(010) on Pnma LaScO₃(100)", "family": "junctions of semiconductors and insulators", "design": {"substrate": "LaScO3", "film": "BaTiO3 Amm2", "fit": 1}, "method": "One abrupt interface between two stoichiometric slabs in vacuum, at 0 K, with the film strained to the substrate. Indices are on the axes of each space group's standard setting. Each crystal was relaxed beforehand in r²SCAN+rVV10 in VASP. The learned potential PET-MAD ranked its faces and endings, and with D3 chose the arrangement, and but for magnetic metals and some other magnets set the film's thinning and inner displacements and each slab's far face, which DFT holds as they are. r²SCAN+rVV10 in our DFT code (PAW, 480 eV, dipole correction) relaxed up to 6 Å on each side of the interface, and the same atoms of each slab alone, for up to three pairs of endings. The values are those of the pair with the highest work of separation less the cost of its two cuts, which is the potential's less what the bare slabs gain in DFT. Band edges are those of the unstrained bulk crystals in HSE06, plus any spin–orbit shift from r²SCAN in VASP, lined up by the atoms' potentials in each slab's middle, and followed to the interface along any field there.", "check_against_measurements": {"summary": "The valence offsets were compared with published measurements on 103 pairs, whatever face was measured, and the conduction offsets on 40, many of them derived from measured gaps. They were 0.91 and 0.93 eV off (root mean square). Half of the valence offsets were within 0.38 eV, but 19 missed by over 1 eV, and the worst by 3.9 eV. Sorted afterwards, those with a face that is said to be made neutral by a partly filled plane, or with a warning of a field, did no better than predicting no change, and those with a gap of over 6 eV were about 1.2 eV off. The work and the dipole are unchecked. About a fifth of the library was added after this comparison: most of its magnets, ordered alloys and semimetals, every crystal of over 24 atoms, and those with Pr, Nd or a noble gas.", "properties": {"valence offset": {"bar": "missed, with a mean error in a change of 0.92 eV, against a bar of 0.35 and 1.76 for predicting no change", "least_change_taken_as_resolved": "0.95 eV"}, "conduction offset": {"bar": "missed, with a mean error in a change of 0.70 eV, against a bar of 0.35 and 1.42 for predicting no change", "least_change_taken_as_resolved": "0.95 eV"}}}, "warnings": ["Nothing tests how far the two crystals would react in time, or whether this interface could be grown. Other faces, endings or oxygen contents can give very different values."], "caution": "Some of these results are doubtful; see the notes after them.", "substrate": {"formula": "LaScO3", "space_group": "Pnma", "lattice_lengths_A": [5.786, 8.083, 5.672], "face": "(100)", "cells_in_the_ending": 1, "outer_planes_before_relaxing": "O₂, LaSc₂O at 1.1 Å, LaO at 1.4 Å, O₂ at 2.4 Å", "on_the_relaxed_bare_face": "each element's outermost atom lies at a depth of 0.0 Å for O, 0.7 Å for La and 0.9 Å for Sc", "hse06_gap_eV": 5.84, "r2scan_rvv10_gap_without_spin_orbit_coupling_eV": 4.51, "spin_orbit_coupling_included": true, "bare_ionisation_energy_eV": 6.96, "bare_electron_affinity_eV": 1.12}, "film": {"formula": "BaTiO3", "space_group": "Amm2", "lattice_lengths_A": [3.972, 5.668, 5.683], "face": "(010)", "cells_in_the_ending": 1, "outer_planes_before_relaxing": "O, BaTiO at 1.4 Å, O₂ at 2.8 Å (the cut goes through a plane of O₂, and leaves it partly filled, with O)", "on_the_relaxed_bare_face": "each element's outermost atom lies at a depth of 0.0 Å for O, 1.0 Å for Ba and 1.2 Å for Ti", "note": "The lattice lengths are the unstrained crystal's, and the bare levels the strained film's.", "hse06_gap_eV": 3.52, "r2scan_rvv10_gap_without_spin_orbit_coupling_eV": 2.44, "spin_orbit_coupling_included": true, "bare_ionisation_energy_eV": 7.01, "bare_electron_affinity_eV": 3.49}, "fit": "2 cells of BaTiO₃(010) on 1 of LaScO₃(100), with [001] along [001], in 45.8 Å² and 140 atoms; the film is strained by +1.8% and −0.2% in the plane and −0.2% along its normal", "values": {"valence_offset_eV": 0.04, "conduction_offset_eV": -2.28, "work_of_separation_J_per_m2": 2.77, "shortest_distance_across_A": 1.99, "interface_dipole_eV": 0.09, "alignment": "between types I and II, as the two valence edges are nearly level"}, "standard_errors": {}, "definitions": {"valence_offset_eV": "The film's valence edge less the substrate's.", "conduction_offset_eV": "The film's conduction edge less the substrate's.", "work_of_separation_J_per_m2": "The energy to part the interface into two relaxed slabs, with the film still strained.", "shortest_distance_across_A": "The shortest distance between an atom of the substrate and one of the film.", "interface_dipole_eV": "How far joining raises the film's levels against the substrate's, from where a common vacuum level puts them."}, "search": ["the learned potential PET-MAD, with D3's dispersion, relaxed 32 placings, and has a work of separation of 2.88 J/m² for this one", "LaScO₃ ends, before relaxing and in one cell of its face, in O₂, LaSc₂O at 1.1 Å, LaO at 1.4 Å, O₂ at 2.4 Å", "BaTiO₃ ends, before relaxing and in one cell of its face, in O, BaTiO at 1.4 Å, O₂ at 2.8 Å (the cut goes through a plane of O₂, and leaves it partly filled, with O)"], "other_endings": [], "bonding": "shortest distance across 1.99 Å (Ti–O, the film's atom first); contacts within 1.17 times their covalent radii and 0.7 Å of both atoms' shortest: Ti–O 4.4 per nm² at 1.99–2.01 Å, O–Sc 4.4 per nm² at 2.10–2.11 Å, O–La 8.7 per nm² at 2.60–2.89 Å, Ba–O 4.4 per nm² at 2.88–3.03 Å", "structure": {"cell_A": [[5.672, 0.0, 0.0], [0.0, 8.083, 0.0], [0.0, 0.0, 53.76]], "symbols": "O O La O Sc Sc O La O O O O La O Sc Sc O La O O O O La O Sc Sc O La O O O O La O Sc Sc O La O O O O La O Sc Sc O La O O O O La O Sc Sc O La O O O O La O Sc Sc O La O O O Ba Ti O O O Ba Ti O O O Ba Ti O O O Ba Ti O O O Ba Ti O O O Ba Ti O O O Ba Ti O O O Ba Ti O O O Ba Ti O O O Ba Ti O O O Ba Ti O O O Ba Ti O O O Ba Ti O O O Ba Ti O O", "substrate_atoms": 70, "positions_from_the_learned_potential_A": [[3.72, 3.93, 7.34], [3.72, 0.12, 7.35], [2.95, 6.07, 8.06], [0.51, 2.02, 7.98], [5.5, 0.1, 8.28], [5.5, 3.95, 8.28], [5.27, 6.06, 8.36], [2.81, 2.03, 8.37], [1.64, 4.44, 9.38], [1.64, 7.68, 9.38], [4.56, 3.64, 10.0], [4.56, 0.4, 10.0], [0.1, 6.06, 10.82], [2.28, 2.02, 10.9], [2.81, 0.01, 11.09], [2.81, 4.03, 11.09], [3.38, 6.06, 11.22], [5.62, 2.02, 11.4], [1.16, 4.47, 12.28], [1.16, 7.66, 12.28], [3.99, 3.61, 12.82], [3.99, 0.43, 12.82], [2.77, 6.06, 13.74], [0.56, 2.02, 13.81], [0.0, 0.0, 14.0], [0.0, 4.04, 14.0], [5.11, 6.06, 14.18], [2.9, 2.02, 14.25], [1.68, 4.47, 15.18], [1.68, 7.66, 15.18], [4.52, 3.61, 15.71], [4.52, 0.43, 15.71], [0.06, 6.06, 16.63], [2.27, 2.02, 16.7], [2.84, 0.0, 16.89], [2.84, 4.04, 16.89], [3.4, 6.06, 17.08], [5.61, 2.02, 17.14], [1.16, 4.47, 18.07], [1.16, 7.66, 18.07], [3.99, 3.61, 18.6], [3.99, 0.43, 18.6], [2.77, 6.06, 19.53], [0.56, 2.02, 19.59], [0.0, 0.0, 19.78], [0.0, 4.04, 19.78], [5.11, 6.06, 19.97], [2.9, 2.02, 20.04], [1.68, 4.47, 20.96], [1.68, 7.66, 20.96], [4.51, 3.61, 21.45], [4.51, 0.43, 21.45], [0.08, 6.06, 22.47], [2.28, 2.02, 22.46], [2.86, 8.07, 22.65], [2.86, 4.05, 22.66], [3.42, 6.06, 22.88], [5.6, 2.02, 22.87], [1.23, 4.46, 23.87], [1.23, 7.65, 23.87], [4.06, 3.56, 24.26], [4.05, 0.47, 24.27], [2.83, 6.08, 25.42], [0.5, 2.02, 25.36], [5.67, 8.06, 25.47], [5.67, 4.06, 25.48], [5.16, 6.06, 25.48], [2.86, 2.03, 25.69], [1.62, 4.21, 26.8], [1.64, 7.86, 26.79], [4.3, 4.02, 46.42], [0.03, 2.03, 45.39], [3.1, 4.09, 45.16], [2.74, 1.97, 45.24], [4.22, 4.02, 43.75], [1.3, 4.0, 43.92], [2.89, 2.05, 42.4], [0.14, 4.13, 42.46], [0.02, 1.95, 42.45], [1.39, 4.01, 41.04], [4.23, 4.01, 41.01], [0.07, 2.06, 39.61], [2.98, 4.14, 39.61], [2.85, 1.95, 39.61], [4.23, 4.01, 38.21], [1.39, 4.01, 38.18], [2.91, 2.06, 36.78], [0.14, 4.14, 36.78], [0.01, 1.95, 36.78], [1.39, 4.01, 35.38], [4.23, 4.01, 35.36], [0.07, 2.06, 33.95], [2.98, 4.14, 33.96], [2.85, 1.95, 33.96], [4.25, 4.02, 32.56], [1.41, 4.02, 32.5], [2.9, 2.06, 31.13], [0.11, 4.15, 31.14], [0.03, 1.95, 31.13], [1.4, 4.06, 29.71], [4.25, 4.0, 29.74], [0.05, 2.05, 28.38], [2.93, 4.15, 28.32], [2.72, 1.96, 28.27], [4.25, 3.82, 27.01], [4.3, 8.06, 46.42], [0.03, 6.08, 45.39], [3.1, 0.05, 45.16], [2.74, 6.01, 45.24], [4.22, 8.06, 43.75], [1.3, 8.04, 43.92], [2.89, 6.09, 42.4], [0.14, 0.09, 42.46], [0.02, 5.99, 42.45], [1.39, 8.05, 41.04], [4.23, 8.05, 41.01], [0.07, 6.1, 39.61], [2.98, 0.1, 39.61], [2.85, 5.99, 39.61], [4.23, 8.05, 38.21], [1.39, 8.05, 38.18], [2.91, 6.1, 36.78], [0.14, 0.1, 36.78], [0.01, 5.99, 36.78], [1.39, 8.05, 35.38], [4.23, 8.05, 35.36], [0.07, 6.1, 33.95], [2.98, 0.1, 33.96], [2.85, 5.99, 33.96], [4.25, 8.06, 32.57], [1.41, 8.05, 32.51], [2.9, 6.1, 31.14], [0.11, 0.09, 31.14], [5.67, 6.0, 31.13], [1.38, 8.02, 29.71], [4.23, 0.0, 29.74], [0.06, 6.09, 28.32], [2.93, 0.06, 28.32], [2.99, 6.02, 28.28], [4.27, 0.18, 27.02]], "relaxed_positions_A": [[3.72, 3.93, 7.34], [3.72, 0.12, 7.35], [2.95, 6.07, 8.06], [0.51, 2.02, 7.98], [5.5, 0.1, 8.28], [5.5, 3.95, 8.28], [5.27, 6.06, 8.36], [2.81, 2.03, 8.37], [1.64, 4.44, 9.38], [1.64, 7.68, 9.38], [4.56, 3.64, 10.0], [4.56, 0.4, 10.0], [0.1, 6.06, 10.82], [2.28, 2.02, 10.9], [2.81, 0.01, 11.09], [2.81, 4.03, 11.09], [3.38, 6.06, 11.22], [5.62, 2.02, 11.4], [1.16, 4.47, 12.28], [1.16, 7.66, 12.28], [3.99, 3.61, 12.82], [3.99, 0.43, 12.82], [2.77, 6.06, 13.74], [0.56, 2.02, 13.81], [0.0, 0.0, 14.0], [0.0, 4.04, 14.0], [5.11, 6.06, 14.18], [2.9, 2.02, 14.25], [1.68, 4.47, 15.18], [1.68, 7.66, 15.18], [4.52, 3.61, 15.71], [4.52, 0.43, 15.71], [0.06, 6.06, 16.63], [2.27, 2.02, 16.7], [2.84, 0.0, 16.89], [2.84, 4.04, 16.89], [3.4, 6.06, 17.08], [5.61, 2.02, 17.14], [1.16, 4.47, 18.07], [1.16, 7.66, 18.07], [3.99, 3.61, 18.6], [3.99, 0.43, 18.6], [2.77, 6.06, 19.53], [0.56, 2.02, 19.59], [0.0, 0.0, 19.78], [0.0, 4.04, 19.78], [5.11, 6.06, 19.97], [2.9, 2.02, 20.04], [1.68, 4.47, 20.96], [1.68, 7.66, 20.96], [4.52, 3.62, 21.47], [4.52, 0.42, 21.47], [0.07, 6.06, 22.46], [2.29, 2.02, 22.5], [2.86, 8.07, 22.65], [2.86, 4.06, 22.66], [3.41, 6.06, 22.89], [5.61, 2.02, 22.88], [1.24, 4.46, 23.89], [1.23, 7.66, 23.88], [4.05, 3.58, 24.28], [4.04, 0.45, 24.29], [2.83, 6.08, 25.41], [0.48, 2.02, 25.38], [5.67, 8.06, 25.49], [5.67, 4.07, 25.49], [5.17, 6.06, 25.5], [2.85, 2.03, 25.69], [1.62, 4.21, 26.82], [1.64, 7.87, 26.81], [4.28, 4.02, 46.43], [0.02, 2.03, 45.4], [3.08, 4.09, 45.17], [2.72, 1.97, 45.24], [4.2, 4.02, 43.76], [1.28, 4.0, 43.93], [2.87, 2.05, 42.41], [0.13, 4.14, 42.47], [0.0, 1.95, 42.46], [1.38, 4.01, 41.05], [4.21, 4.01, 41.02], [0.05, 2.06, 39.62], [2.96, 4.14, 39.62], [2.83, 1.95, 39.62], [4.21, 4.01, 38.22], [1.38, 4.01, 38.19], [2.89, 2.06, 36.79], [0.12, 4.14, 36.79], [-0.0, 1.95, 36.79], [1.38, 4.01, 35.39], [4.21, 4.01, 35.36], [0.05, 2.06, 33.96], [2.96, 4.14, 33.96], [2.83, 1.95, 33.96], [4.24, 4.02, 32.58], [1.4, 4.02, 32.53], [2.89, 2.06, 31.15], [0.1, 4.15, 31.14], [0.03, 1.95, 31.14], [1.4, 4.06, 29.73], [4.25, 4.0, 29.76], [0.05, 2.05, 28.39], [2.92, 4.15, 28.33], [2.72, 1.96, 28.29], [4.24, 3.83, 27.03], [4.28, 8.06, 46.43], [0.02, 6.08, 45.4], [3.08, 0.05, 45.17], [2.72, 6.01, 45.24], [4.2, 8.06, 43.76], [1.28, 8.04, 43.93], [2.87, 6.09, 42.41], [0.13, 0.09, 42.47], [0.0, 5.99, 42.46], [1.38, 8.05, 41.05], [4.21, 8.05, 41.02], [0.05, 6.1, 39.62], [2.96, 0.1, 39.62], [2.83, 5.99, 39.62], [4.21, 8.05, 38.22], [1.38, 8.05, 38.19], [2.89, 6.1, 36.79], [0.12, 0.1, 36.79], [-0.0, 5.99, 36.79], [1.38, 8.05, 35.39], [4.21, 8.05, 35.36], [0.05, 6.1, 33.96], [2.96, 0.1, 33.96], [2.83, 5.99, 33.96], [4.24, 8.06, 32.58], [1.4, 8.05, 32.53], [2.89, 6.1, 31.15], [0.1, 0.09, 31.15], [5.67, 6.0, 31.15], [1.38, 8.03, 29.73], [4.23, 0.0, 29.76], [0.06, 6.09, 28.33], [2.93, 0.06, 28.33], [2.98, 6.02, 28.3], [4.27, 0.18, 27.04]], "largest_force_eV_per_A": 0.038}, "notes_on_the_results": {"warnings": ["In the slab of BaTiO₃, the elements' potentials have shifted from the bulk's by amounts that differ by 0.28 eV, and their mean places its edges.", "BaTiO₃'s bare levels, and so the dipole, are those of its partly filled plane, and may be far from a real surface's. So may the line-up, where the crystals hardly bond."]}, "run_times": ["structure search with the learned potential PET-MAD and D3 (140 atoms): 312 s on 16 vCPUs (AMD EPYC).", "r²SCAN+rVV10 potentials and edges of a bulk crystal in our DFT code, 2 runs (5 to 20 atoms): 11 to 17 s each on 16 vCPUs (AMD EPYC, Intel Xeon).", "HSE06 band edges of a bulk crystal in our DFT code (20 atoms): 10 s on 60 vCPUs (AMD EPYC).", "HSE06 band edges of a bulk crystal in our DFT code (5 atoms): 19 s on 16 vCPUs (Intel Xeon).", "r²SCAN+rVV10 relaxation of a slab in our DFT code, 3 runs (70 to 140 atoms): 64 to 303 s each on 16 vCPUs (AMD EPYC, Intel Xeon).", "r²SCAN+rVV10 single point of a slab in our DFT code, 3 runs (70 to 140 atoms): 42 to 273 s each on 16 vCPUs (AMD EPYC, Intel Xeon)."]}